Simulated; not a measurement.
{"property": "cleavage with guests", "host": "RuAl", "host_structure": "B2", "plane": "(1 1 0)", "guest": "Mo on Al sites", "coverage": "1.99 per nm², which is 1 in 4 of the plane's own cells", "series": ["The cleavage of B2 RuAl on (1 1 0), with guests on Al sites, 1 in 4 cells", "The cleavage of B2 RuAl on (1 1 0), with Mo on Al sites"], "definition": "The guests lie in an ordered sheet at the cut. The work of separation is the energy to part the crystal at a cut, per unit area, and so is the sum of the two new faces' energies. The rigid one moves the two sides apart with no atom relaxed, and the traction is its slope with the opening. The relaxed work's change for each guest is the guest's energy on the new face less that in the crystal, which is the segregation energy in Rice and Wang's theory of embrittlement. A negative one weakens the crystal. The number of guests is fixed, as in a fast fracture, and every cell is neutral. The relaxed work takes them from their lowest form in the crystal to their lowest on a face, and the rigid one parts the crystal as it has relaxed around them. The rigid values are those of one cut. The cut one layer further along, or one that leaves the guests on the other half, can be weaker. Other defects of the same atoms in the crystal, such as an interstitial guest beside a vacancy, weren't searched, and may be lower. The z axis is the plane's normal, so a slab's upper face is (1 1 0).", "method": "r²SCAN in VASP 6.6.1 (a patched build), on 56 sites that are 14.8 Å thick, in a cell of 7.30 × 7.30 Å at 71°, with about 12.5 Å of vacuum once they're apart. The learned potential PET-MAD ranked the plane's cuts, of which r²SCAN's lowest was taken, and searched the clean faces for a reconstruction in this cell. It then relaxed the guest from the faces' outermost Al sites, and from each sort of Al site in the crystal, in 22 relaxations. r²SCAN relaxed the lowest forms, and every value and structure here is DFT's. In the crystal the plane's lattice and the cell's lean were held, and its height relaxed on the coarser mesh, so the traction at no opening isn't quite zero. Moments were tried with the guest in the crystal. In the guest's relaxations, the host's own atoms were given moments only on a face whose clean form has some. Proposed forms in which a layer peels off were left out, since in a metastable crystal they begin another phase. So were clean faces on which the search's heat or hard shakes had put an atom on another element's site, or sunk one metal below another, which takes diffusion. The slab's middle, with 8 of its atoms, was held as in the crystal. The rest was relaxed on 12 k-points, and the energy is on 32 k-points, with Methfessel–Paxton smearing of 0.2 eV and, where its faces differ, a dipole correction. A relaxation had that only if the slab has a gap and its two vacuum levels differ by over 1 eV. The closed cell has the same points in the plane, and its cut was opened by lengthening its third vector, with fewer points along that as it opens, which can move the curve's tail by up to 3% of the work. All values are from plane waves to 600 eV and the PAW datasets Ru_sv_GW, Al and Mo_sv_GW. Stresses were corrected for the basis's Pulay stress. Moments, parallel on each face, were tried on any d elements among the atoms that lose bonds. A magnetic state is given if it's over 4 meV lower, so where moments are just setting in, a traction can be too high by a few per cent of the peak. PBEsol, RPBE and r²SCAN+rVV10 repeated the key energies, and the traction at r²SCAN's peak, as single points on its structures, strained to their own lattices, but for r²SCAN+rVV10, which is on r²SCAN's. The other functionals had the starting moments of r²SCAN's magnetic states, and tried no others. Bader's charges are from critic2. Neighbours are listed out to 3.15 Å, or to 1.22 times the nearest one's distance if that is more, and gaps are those on the k-mesh. There is no spin–orbit coupling, zero-point motion or temperature.", "known_errors": "Values of this sort haven't been checked against measurements. In a few tests, a finer k-mesh, a thicker slab or single points in a second code, our DFT code, moved a guest's change in the relaxed work by about 0.01 eV, or under 1% of its cell's work. A harder search of 9 random cases moved none by over 0.01 eV. Those forms are included, but a face, or a guest on a site, may have a lower one too. The changes in the rigid work and the traction depend far more on the guest's form, and on how it lies to the cut: with N in AlN, two equally low forms give the first as 0.0 and −1.0 eV. ", "doubts": ["Some of these results are doubtful; see the notes after them."], "change_in_the_relaxed_work_eV_per_guest": {"r2SCAN": 0.54, "PBEsol": 0.47, "RPBE": 0.45, "r2SCAN+rVV10": 0.6}, "agreement_on_that_change": "The methods agree on the sign. They span 0.15 eV, or 29% of their mean size.", "change_in_the_relaxed_work_percent": {"r2SCAN": 3.6, "PBEsol": 2.9, "RPBE": 3.4, "r2SCAN+rVV10": 3.5}, "change_in_the_rigid_work_eV_per_guest": {"r2SCAN": 0.64, "PBEsol": 0.6, "RPBE": 0.56, "r2SCAN+rVV10": 0.7}, "change_in_the_peak_traction_percent": {"r2SCAN": 4.2, "PBEsol": 4.7, "RPBE": 4.6, "r2SCAN+rVV10": 4.4}, "agreement_on_the_traction's_change": "The methods agree on the sign. They span 0.5 percentage points, or 11% of their mean size.", "relaxed_work_of_separation_J_per_m2": {"with_guests": {"r2SCAN": 5.04, "PBEsol": 5.21, "RPBE": 4.26, "r2SCAN+rVV10": 5.63}, "clean": {"r2SCAN": 4.87, "PBEsol": 5.06, "RPBE": 4.12, "r2SCAN+rVV10": 5.44}}, "peak_traction_GPa": {"with_guests": {"r2SCAN": 36.8, "PBEsol": 36.5, "RPBE": 31.5, "r2SCAN+rVV10": 38.2}, "clean": {"r2SCAN": 35.3, "PBEsol": 34.9, "RPBE": 30.1, "r2SCAN+rVV10": 36.6}}, "cut": {"bonds_broken_in_the_cell": "16 Ru–Al of 2.58 Å, 8 Ru–Ru of 2.98 Å, 8 Al–Al of 2.98 Å", "outermost_atoms": "4 Ru + 4 Al on both faces", "gap_between_its_atomic_planes_ang": 2.11}, "perfect_crystal_r2SCAN": {"space_group": "Pm-3m (221)", "conventional_cell_to_which_the_indices_refer": {"a_ang": 2.981}, "atoms": [{"element": "Ru", "neighbours_ang": "8 Al at 2.582, 6 Ru at 2.981", "bader_charge_e": -2.05}, {"element": "Al", "neighbours_ang": "8 Ru at 2.582, 6 Al at 2.981", "bader_charge_e": 2.05}]}, "guest_in_the_crystal_r2SCAN": {"distance_from_the_cut's_middle_ang": 1.06, "neighbours_ang": "8 Ru at 2.594, 2 Al at 2.967, 4 Al at 3.005", "bader_charge_e": 0.88, "expansion_along_the_normal_ang": 0.04, "starts_on_the_coarser_mesh": [{"start": "one of the search's", "ended": "as the one given"}], "structure": {"cell_ang": [[5.962, -4.216, 0.0], [5.962, 4.216, 0.0], [0.0, -2.108, 14.794]], "atoms_ang": ["Ru 0.010 2.107 1.050", "Al -1.490 0.015 1.067", "Ru 0.001 4.225 3.172", "Al -1.490 2.111 3.174", "Ru -0.001 6.322 5.288", "Al -1.490 4.214 5.283", "Ru -0.004 8.432 7.388", "Al -1.490 6.325 7.398", "Ru -0.001 10.547 9.511", "Al -1.490 8.428 9.507", "Ru 0.002 12.649 11.611", "Al -1.490 10.524 11.614", "Ru 0.006 14.762 13.737", "Ru 2.979 2.107 1.070", "Al 1.490 -0.002 1.069", "Ru 2.982 4.208 3.170", "Al 1.468 2.108 3.191", "Ru 2.985 6.323 5.293", "Al 1.490 4.215 5.285", "Ru 2.982 8.433 7.393", "Al 1.490 6.324 7.396", "Ru 2.980 10.530 9.508", "Al 1.468 8.431 9.489", "Ru 2.971 12.648 11.631", "Al 1.490 10.541 11.612", "Ru 2.975 14.748 13.739", "Al 1.477 12.647 13.738", "Ru 5.964 2.107 1.070", "Al 4.471 -0.018 1.071", "Ru 5.961 4.208 3.170", "Al 4.471 2.106 3.180", "Ru 5.958 6.323 5.293", "Al 4.471 4.216 5.276", "Ru 5.961 8.433 7.393", "Al 4.471 6.324 7.404", "Ru 5.963 10.530 9.508", "Al 4.471 8.433 9.501", "Ru 5.972 12.648 11.631", "Al 4.471 10.557 11.610", "Ru 5.968 14.748 13.739", "Al 4.471 12.647 13.738", "Ru 8.933 2.107 1.050", "Al 7.453 -0.002 1.069", "Ru 8.942 4.225 3.172", "Al 7.475 2.108 3.191", "Ru 8.944 6.322 5.288", "Al 7.453 4.215 5.285", "Ru 8.947 8.432 7.388", "Al 7.453 6.324 7.396", "Ru 8.944 10.547 9.511", "Al 7.475 8.431 9.489", "Ru 8.941 12.649 11.611", "Al 7.453 10.541 11.612", "Ru 8.937 14.762 13.737", "Al 7.466 12.647 13.738", "Mo -1.490 12.647 13.738"]}}, "guest_on_a_face_r2SCAN": {"face": "upper", "height_over_the_host's_outermost_atom_ang": -0.11, "neighbours_ang": "2 Ru at 2.506, 4 Ru at 2.573, 2 Al at 2.959, 2 Al at 2.981", "bader_charge_e": 0.68, "moment_muB": -0.05, "work_function_eV": {"upper_face": 4.88, "lower_face": 4.79}, "moment_muB_per_cell": 1.56, "starts_on_the_coarser_mesh": [{"start": "one of the search's", "ended": "as the one given"}], "structure": {"cell_ang": [[5.962, -4.216, 0.0], [5.962, 4.216, 0.0], [0.0, 0.0, 25.1]], "atoms_ang": ["Ru -0.001 2.107 6.250", "Al -1.490 -0.001 6.295", "Ru 0.001 4.215 8.372", "Al -1.490 2.107 8.351", "Ru 0.001 6.321 10.456", "Al -1.490 4.215 10.468", "Ru 0.001 8.430 12.574", "Al -1.490 6.322 12.574", "Ru -0.001 10.552 14.693", "Al -1.490 8.430 14.687", "Ru -0.004 12.646 16.817", "Al -1.490 10.507 16.789", "Ru 0.014 14.733 18.906", "Ru 2.983 2.106 6.250", "Al 1.491 -0.001 6.293", "Ru 2.981 4.215 8.370", "Al 1.491 2.107 8.350", "Ru 2.981 6.324 10.456", "Al 1.493 4.215 10.468", "Ru 2.982 8.430 12.574", "Al 1.491 6.322 12.574", "Ru 2.984 10.524 14.693", "Al 1.466 8.430 14.668", "Ru 2.966 12.646 16.795", "Al 1.491 10.538 16.780", "Ru 2.968 14.775 18.906", "Al 1.490 12.646 18.943", "Ru 5.961 2.106 6.250", "Al 4.472 -0.001 6.296", "Ru 5.964 4.215 8.370", "Al 4.472 2.107 8.351", "Ru 5.963 6.324 10.456", "Al 4.472 4.215 10.463", "Ru 5.963 8.430 12.574", "Al 4.472 6.322 12.574", "Ru 5.961 10.524 14.693", "Al 4.472 8.430 14.689", "Ru 5.978 12.646 16.795", "Al 4.472 10.569 16.789", "Ru 5.976 14.775 18.906", "Al 4.472 12.646 18.869", "Ru 8.945 2.107 6.250", "Al 7.454 -0.001 6.293", "Ru 8.944 4.215 8.372", "Al 7.453 2.107 8.350", "Ru 8.943 6.321 10.456", "Al 7.452 4.215 10.468", "Ru 8.944 8.430 12.574", "Al 7.453 6.322 12.574", "Ru 8.946 10.552 14.693", "Al 7.478 8.430 14.668", "Ru 8.948 12.646 16.817", "Al 7.453 10.538 16.780", "Ru 8.930 14.733 18.906", "Al 7.455 12.646 18.943", "Mo -1.490 12.646 18.834"]}}, "clean_slab_r2SCAN": {"work_function_eV": 4.8, "moment_muB_per_cell": 2.61, "largest_move_from_the_crystal's_sites_ang": 0.04}, "rigid_opening_with_guests_r2SCAN": {"columns": ["opening_ang", "energy_J_per_m2", "traction_GPa", "largest_moment_muB"], "rows": ["0 | 0.0 | 0.02 | –", "0.25 | 0.404 | 28.2 | –", "0.45 | 1.06 | 36.0 | –", "0.54 | 1.388 | 36.8 | –", "0.65 | 1.787 | 36.0 | 0.24", "0.9 | 2.627 | 30.8 | 0.34", "1.4 | 3.834 | 17.6 | –", "2.2 | 4.689 | 5.95 | 0.4", "apart | 5.081 | – | 0.37"]}, "rigid_opening_clean_r2SCAN": {"columns": ["opening_ang", "energy_J_per_m2", "traction_GPa", "largest_moment_muB"], "rows": ["0 | 0.0 | 0.04 | –", "0.25 | 0.389 | 27.1 | –", "0.45 | 1.019 | 34.6 | –", "0.53 | 1.299 | 35.3 | –", "0.65 | 1.712 | 34.2 | 0.27", "0.9 | 2.511 | 29.4 | 0.34", "1.4 | 3.653 | 16.9 | 0.35", "2.2 | 4.492 | 5.88 | 0.33", "apart | 4.876 | – | 0.32"]}, "notes_on_the_results": {"doubts": ["From either of two starts, a single point for PBEsol's value kept under half the moments of the state that it repeats, so it may be another magnetic state's.", "From either of two starts, a single point for RPBE's value kept under half the moments of the state that it repeats, so it may be another magnetic state's.", "A trial of moments didn't converge, so a lower magnetic state may have been missed.", "r²SCAN gave the host's atoms at the faces moments of up to 0.37 μB, though the crystal isn't a magnet. It tends to overstate metals' magnetism."]}, "run_times": ["r²SCAN relaxation of the crystal, in VASP (2 atoms): 242 s on 16 vCPUs (AMD EPYC).", "a search of cuts and their faces on the learned potential PET-MAD (14 atoms): 96 s on 16 vCPUs (AMD EPYC).", "r²SCAN relaxation of a slab, in VASP, 2 runs (14 atoms): 678 to 755 s each on 16 vCPUs (AMD EPYC, Intel Xeon).", "r²SCAN relaxation of a slab, from a shake, in VASP (14 atoms): 1,520 s on 16 vCPUs (AMD EPYC).", "a search of faces in a wider cell on the learned potential PET-MAD (56 atoms): 302 s on 16 vCPUs (AMD EPYC).", "r²SCAN relaxation of a slab, in VASP, 2 runs (56 atoms): 4,438 to 13,829 s each on 32 vCPUs (AMD EPYC, Intel Xeon).", "r²SCAN relaxation of a slab, from a shake, in VASP (56 atoms): 13,866 s on 32 vCPUs (AMD EPYC).", "a search of a guest's sites on the learned potential PET-MAD (56 atoms): 99 s on 16 vCPUs (AMD EPYC).", "r²SCAN single point of the closed cell, in VASP, 3 runs (56 atoms): 1,090 to 2,026 s each on 32 vCPUs (AMD EPYC).", "r²SCAN single point of a slab, in VASP, 6 runs (56 atoms): 4,129 to 11,601 s each on 32 vCPUs (AMD EPYC, Intel Xeon).", "r²SCAN single point of a partly opened cut, in VASP, 14 runs (56 atoms): 1,478 to 28,812 s each on 32 vCPUs (AMD EPYC, Intel Xeon).", "PBEsol relaxation of the crystal, in VASP (2 atoms): 28 s on 16 vCPUs (AMD EPYC).", "PBEsol single point of the closed cell, in VASP, 2 runs (56 atoms): 920 to 1,478 s each on 32 vCPUs (AMD EPYC).", "PBEsol single point of a slab, in VASP, 8 runs (56 atoms): 2,849 to 9,148 s each on 32 vCPUs (AMD EPYC, Intel Xeon).", "PBEsol single point of a partly opened cut, in VASP, 2 runs (56 atoms): 1,486 to 1,726 s each on 32 vCPUs (AMD EPYC, Intel Xeon).", "RPBE relaxation of the crystal, in VASP (2 atoms): 31 s on 16 vCPUs (AMD EPYC).", "RPBE single point of the closed cell, in VASP, 2 runs (56 atoms): 760 to 1,022 s each on 32 vCPUs (AMD EPYC, Intel Xeon).", "RPBE single point of a slab, in VASP, 8 runs (56 atoms): 4,023 to 8,494 s each on 32 vCPUs (AMD EPYC, Intel Xeon).", "RPBE single point of a partly opened cut, in VASP, 2 runs (56 atoms): 1,496 to 1,700 s each on 32 vCPUs (AMD EPYC, Intel Xeon).", "r²SCAN+rVV10 single point of the closed cell, in VASP, 2 runs (56 atoms): 1,540 to 1,974 s each on 32 vCPUs (Intel Xeon).", "r²SCAN+rVV10 single point of a slab, in VASP, 6 runs (56 atoms): 3,779 to 11,823 s each on 32 vCPUs (AMD EPYC, Intel Xeon).", "r²SCAN+rVV10 single point of a partly opened cut, in VASP, 2 runs (56 atoms): 1,322 to 1,692 s each on 32 vCPUs (AMD EPYC, Intel Xeon).", "r²SCAN relaxation of the crystal with its guest, in VASP (56 atoms): 3,484 s on 32 vCPUs (AMD EPYC).", "r²SCAN trial of moments, in VASP (56 atoms): 2,457 s on 32 vCPUs (AMD EPYC)."]}